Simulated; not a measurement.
{"subject": "Diffusion of Ru in place of Cu, with one Cu vacancy, along the (211) twin boundary of CuAl2 (θ phase)", "series": ["Vacancies, alone or with a guest, diffusing along the (211) twin boundary of CuAl2 (θ phase), in which the moving element changes", "Diffusion of Ru in place of Cu, with one Cu vacancy, along grain boundaries of CuAl2 (θ phase), in which the boundary changes"], "method": "Plane-wave PAW r²SCAN, at a cutoff of 450 eV, with no spin–orbit coupling, zero-point energy, tunnelling or entropy. The periodic cell has 144 sites and one defect, 8.4 Å from its images. Its size is fixed, as are the atoms at its second boundary, 14.1 Å away. The perfect crystal's cell has 96 sites, and meshes that are about as dense. A learned potential proposed the defect's forms and the hops between them, some of several atoms at once, within about 4.5 Å of the boundary. An optimiser of ours then relaxed on r²SCAN's forces the forms that might be lowest, and the forms and saddles of the lowest routes, aiming at 0.03 eV/Å, on 5 k-points and with a Gaussian smearing of 0.25 eV. It passed by those of the host's hops that the potential, corrected by the case's DFT results, put about 0.3 eV or more under their route's top. Hops in which atoms pass from site to site in a ring round the cell, or that take an antisite about half its width from the rest of the defect, were left out. Each relaxed hop was traced from end to end, in steps that move no atom by more than about 1 Å, so a short one may have no points but its ends and its top. No frequencies were calculated. Each energy is a single point on 27 k-points, with a search for lower electronic states, extrapolated from a smearing of 0.15 eV. There the program solves a few k-points and interpolates to the rest, and the search's trials take a coarser mesh. The other methods are such single points on r²SCAN's deciding structures, on 27 k-points, scaled to their own volume of CuAl2: PBEsol (360 eV, lengths × 1.0011) and RPBE (360 eV, lengths × 1.0199). Lengths, charges and moments are r²SCAN's. A route is a chain of hops that carries Ru on without end, at least partly along the named direction, and its migration barrier is its highest point over that defect's lowest form. A guest and its vacancy or extra atom travel together, within about half the cell's width, so routes on which they part are left out. Of the host's atoms only Cu was sent from site to site, so forms and routes with antisites weren't sought, though any that turned up count. They could raise or lower the barrier. Each migration barrier counts from the lowest state in its own cell, so where the boundary binds the mover it can have a higher one than the crystal and still carry more.", "known_errors": "In random cases without a gap, a second search, twice as hard and on another potential, changed the easiest direction's value by 0.03 eV on average (2% of the mean value), and by over 0.1 eV in 4 of 32, and the other direction's by 0.02 eV on average (1% of the mean value), and by over 0.1 eV in 3 of 32. In tests, mostly of metals' grain boundaries, a new search in a cell of about twice the area changed the easiest direction's value by 0.15 eV on average (8% of the mean value), and by over 0.1 eV in 7 of 12, and the other direction's by 0.13 eV on average (6% of the mean value), and by over 0.1 eV in 3 of 11. One ordered boundary or interface at 0 K isn't a real one, which is more disordered and has many routes. ", "lab_check": "Too few measurements could be compared to pass or fail our migration barriers in conducting compounds. The mean error of r²SCAN was 1.56 eV for 3 loosely measured activation energies of guests in films of TiN (205% of their size, with all of ours too high). Such measurements disagree widely, and a film may have open gaps between its grains.", "clean_boundary": {"method": "r²SCAN", "crystal": "θ phase", "disorientation_deg": 68.16, "energy_J_m2": 0.283, "excess_volume_A": -0.0, "work_of_separation_J_m2": 2.2, "roomiest_hole_radius_A": 2.11, "roomiest_hole_radius_in_the_bulk_A": 1.85, "repeat_in_coincidence_cells": 1, "found_by": "A search of 873 trials on interatomic potentials, ranked by the learned PET-MAD, varied the grains' slide, the boundary's number of atoms and its repeat, at the crystal's composition. r²SCAN relaxed the lowest candidates, and this is the lowest of those that ended soundly, or the simplest that ties with it."}, "doubts": ["At the boundary a lone Cu vacancy's lowest route passes through antisites in r²SCAN. Those weren't sought systematically beside the guest, so the guest's barrier may be too high, and its values don't compare with that vacancy's.", "Some of these results are doubtful; see the notes after them."], "in_the_perfect_crystal": [{"defect": "Ru in place of Cu, with one Cu vacancy", "searched": {"PET-MAD": {"starts": 111, "forms": 49, "paths": 293}, "r²SCAN": {"forms": 14, "paths": 8, "further_tops_looked_at": 1}}, "forms": [{"form": "A", "Ru": {"neighbours_A": {"Cu": [2.49, 2.49], "Al": [2.53, 2.53, 2.53, 2.54, 2.54, 2.54, 2.54, 2.54]}, "next_atom_beyond_those_A": 4.26, "Voronoi_volume_A3": 12.1, "from_the_nearest_Cu_site_A": 0.0, "Bader_charge_e": -4.14, "moment_muB": -0.0}, "emptiest_Cu_site_before_it_was_emptied": {"neighbours_A": {"Cu": [2.4, 2.4], "Al": [2.56, 2.56, 2.56, 2.56, 2.56, 2.56, 2.56, 2.56]}, "next_atom_beyond_those_A": 4.24, "Voronoi_volume_A3": 12.1}, "nearest_atom_to_that_site_now_A": 2.34, "Ru_to_that_A": 6.0, "over_the_lowest_form_eV": {"r²SCAN": 0.0}}, {"form": "B", "Ru": {"neighbours_A": {"Cu": [2.49, 2.49], "Al": [2.53, 2.53, 2.53, 2.54, 2.54, 2.54, 2.54, 2.55]}, "next_atom_beyond_those_A": 4.26, "Voronoi_volume_A3": 12.1, "from_the_nearest_Cu_site_A": 0.0, "Bader_charge_e": -4.12, "moment_muB": -0.0}, "emptiest_Cu_site_before_it_was_emptied": {"neighbours_A": {"Cu": [2.4, 2.4], "Al": [2.56, 2.56, 2.56, 2.56, 2.56, 2.56, 2.56, 2.56]}, "next_atom_beyond_those_A": 4.24, "Voronoi_volume_A3": 12.1}, "nearest_atom_to_that_site_now_A": 2.32, "Ru_to_that_A": 7.68, "over_the_lowest_form_eV": {"r²SCAN": 0.04}}, {"form": "C", "Ru": {"neighbours_A": {"Al": [2.49, 2.49, 2.49, 2.49, 2.55, 2.55, 2.55, 2.55], "Cu": [2.54]}, "next_atom_beyond_those_A": 4.13, "Voronoi_volume_A3": 13.1, "from_the_nearest_Cu_site_A": 0.09, "Bader_charge_e": -4.3, "moment_muB": -0.0}, "emptiest_Cu_site_before_it_was_emptied": {"neighbours_A": {"Cu": [2.4, 2.4], "Al": [2.56, 2.56, 2.56, 2.56, 2.56, 2.56, 2.56, 2.56]}, "next_atom_beyond_those_A": 4.24, "Voronoi_volume_A3": 12.1}, "nearest_atom_to_that_site_now_A": 2.31, "Ru_to_that_A": 2.31, "over_the_lowest_form_eV": {"r²SCAN": 0.07}}, {"form": "D", "Ru": {"neighbours_A": {"Cu": [2.49, 2.5], "Al": [2.53, 2.53, 2.53, 2.53, 2.54, 2.54, 2.54, 2.56]}, "next_atom_beyond_those_A": 4.25, "Voronoi_volume_A3": 12.1, "from_the_nearest_Cu_site_A": 0.02, "Bader_charge_e": -4.11, "moment_muB": -0.0}, "emptiest_Cu_site_before_it_was_emptied": {"neighbours_A": {"Cu": [2.4, 2.4], "Al": [2.56, 2.56, 2.56, 2.56, 2.56, 2.56, 2.56, 2.56]}, "next_atom_beyond_those_A": 4.24, "Voronoi_volume_A3": 12.1}, "nearest_atom_to_that_site_now_A": 2.32, "Ru_to_that_A": 4.89, "over_the_lowest_form_eV": {"r²SCAN": 0.1}}, {"form": "E", "Ru": {"neighbours_A": {"Al": [2.47, 2.48, 2.49, 2.53, 2.54, 2.55, 2.56], "Cu": [2.56, 2.61]}, "next_atom_beyond_those_A": 3.89, "Voronoi_volume_A3": 13.4, "from_the_nearest_Cu_site_A": 0.17, "Bader_charge_e": -3.74, "moment_muB": 0.0}, "antisites": ["Al on Cu, 4.2 Å from the empty site", "Cu on Al, 2.6 Å from the empty site"], "element_of_the_empty_site": "Cu", "emptiest_Cu_site_before_it_was_emptied": {"neighbours_A": {"Cu": [2.4, 2.4], "Al": [2.56, 2.56, 2.56, 2.56, 2.56, 2.56, 2.56, 2.56]}, "next_atom_beyond_those_A": 4.24, "Voronoi_volume_A3": 12.1}, "nearest_atom_to_that_site_now_A": 0.05, "Ru_to_that_A": 4.82, "host_atoms_well_off_their_sites": 2, "over_the_lowest_form_eV": {"r²SCAN": 1.47}}], "main_hops": [{"hop": 1, "between_forms": ["C", "C"], "atoms_that_move_A": [["Ru", 2.22]], "Ru_at_the_top": {"neighbours_A": {"Al": [2.49, 2.49, 2.49, 2.49]}, "next_atom_beyond_those_A": 2.99, "Voronoi_volume_A3": 15.2, "Bader_charge_e": -3.01, "moment_muB": 0.0}, "top_over_its_two_ends_eV": {"r²SCAN": [1.02, 1.02]}, "top_over_the_lowest_form_eV": {"r²SCAN": 1.09}}, {"hop": 2, "between_forms": ["D", "E"], "atoms_that_move_A": [["Cu", 2.52], ["Al", 2.51]], "Cu_at_the_top": {"neighbours_A": {"Al": [2.4, 2.42, 2.62, 2.69, 2.7], "Ru": [2.52], "Cu": [2.7]}, "next_atom_beyond_those_A": 3.17, "Voronoi_volume_A3": 16.3, "moment_muB": 0.0}, "top_over_its_two_ends_eV": {"r²SCAN": [1.68, 0.31]}, "top_over_the_lowest_form_eV": {"r²SCAN": 1.79}}], "lowest_route_in_any_direction": {"hops_in_a_repeat": 22, "repeat_A": 4.8, "highest_hop": 2, "migration_barrier_eV": {"r²SCAN": 1.79, "PBEsol": 1.8, "RPBE": 1.54}}}], "at_the_boundary": [{"defect": "Ru in place of Cu, with one Cu vacancy", "searched": {"PET-MAD": {"starts": 542, "forms": 361, "paths": 633}, "r²SCAN": {"forms": 27, "paths": 17, "further_tops_looked_at": 2}}, "forms": [{"form": "A", "Ru": {"height_A": 1.6, "neighbours_A": {"Al": [2.48, 2.48, 2.54, 2.57, 2.6, 2.63, 2.64, 2.68, 2.99], "Cu": [2.5, 2.64]}, "next_atom_beyond_those_A": 3.86, "Voronoi_volume_A3": 12.8, "from_the_nearest_Cu_site_A": 0.25, "moment_muB": 0.0}, "emptiest_Cu_site_before_it_was_emptied": {"height_A": 1.74, "neighbours_A": {"Cu": [2.42, 2.47, 2.56], "Al": [2.46, 2.49, 2.49, 2.51, 2.52, 2.52, 2.63]}, "next_atom_beyond_those_A": 3.93, "Voronoi_volume_A3": 11.9}, "nearest_atom_to_that_site_now_A": 2.11, "Ru_to_that_A": 3.9, "over_the_lowest_form_eV": {"r²SCAN": 0.0}}, {"form": "B", "Ru": {"height_A": 3.02, "neighbours_A": {"Al": [2.44, 2.46, 2.5, 2.53, 2.54, 2.54, 2.54, 2.56], "Cu": [2.53, 2.59]}, "next_atom_beyond_those_A": 4.17, "Voronoi_volume_A3": 12.0, "from_the_nearest_Cu_site_A": 0.04, "Bader_charge_e": -4.37, "moment_muB": 0.0}, "emptiest_Cu_site_before_it_was_emptied": {"height_A": 1.74, "neighbours_A": {"Cu": [2.42, 2.47, 2.56], "Al": [2.46, 2.49, 2.49, 2.51, 2.52, 2.52, 2.63]}, "next_atom_beyond_those_A": 3.93, "Voronoi_volume_A3": 11.9}, "nearest_atom_to_that_site_now_A": 2.19, "Ru_to_that_A": 6.31, "over_the_lowest_form_eV": {"r²SCAN": 0.11}}, {"form": "C", "Ru": {"height_A": 1.63, "neighbours_A": {"Al": [2.43, 2.49, 2.51, 2.52, 2.58, 2.62, 2.66, 2.7, 2.84], "Cu": [2.66]}, "next_atom_beyond_those_A": 3.83, "Voronoi_volume_A3": 13.6, "from_the_nearest_Cu_site_A": 0.28, "moment_muB": 0.0}, "antisites": ["Al on Cu, 2.6 Å from the empty site", "Cu on Al, 2.9 Å from the empty site"], "atoms_between_sites": ["Al"], "element_of_the_empty_site": "Al", "emptiest_Cu_site_before_it_was_emptied": {"height_A": 0.71, "neighbours_A": {"Cu": [2.38, 2.42, 2.47], "Al": [2.54, 2.55, 2.56, 2.57, 2.64, 2.67, 2.78]}, "next_atom_beyond_those_A": 3.09, "Voronoi_volume_A3": 12.7}, "nearest_atom_to_that_site_now_A": 0.32, "Ru_to_that_A": 2.33, "host_atoms_well_off_their_sites": 3, "over_the_lowest_form_eV": {"r²SCAN": 0.16}}, {"form": "D", "Ru": {"height_A": 0.75, "neighbours_A": {"Al": [2.4, 2.47, 2.51, 2.57, 2.6, 2.69, 2.69, 2.7, 3.0], "Cu": [2.72, 3.09]}, "next_atom_beyond_those_A": 3.48, "Voronoi_volume_A3": 13.6, "from_the_nearest_Cu_site_A": 2.64, "moment_muB": 0.0}, "antisites": ["Cu on Al, 4.2 Å from the empty site"], "atoms_between_sites": ["Al", "Al", "Ru"], "element_of_the_empty_site": "Cu", "emptiest_Cu_site_before_it_was_emptied": {"height_A": 1.82, "neighbours_A": {"Cu": [2.38, 2.46], "Al": [2.49, 2.52, 2.55, 2.57, 2.57, 2.61, 2.62, 2.71]}, "next_atom_beyond_those_A": 3.57, "Voronoi_volume_A3": 12.7}, "nearest_atom_to_that_site_now_A": 2.11, "Ru_to_that_A": 2.96, "host_atoms_well_off_their_sites": 3, "over_the_lowest_form_eV": {"r²SCAN": 0.26}}, {"form": "E", "Ru": {"height_A": 0.66, "neighbours_A": {"Al": [2.44, 2.5, 2.53, 2.55, 2.57, 2.64, 2.73, 3.02, 3.12], "Cu": [2.55, 2.59, 2.65]}, "next_atom_beyond_those_A": 4.1, "Voronoi_volume_A3": 12.6, "from_the_nearest_Cu_site_A": 0.19, "moment_muB": -0.0}, "antisites": ["Al on Cu, 2.6 Å from the empty site", "Cu on Al, 2.9 Å from the empty site"], "atoms_between_sites": ["Al"], "element_of_the_empty_site": "Al", "emptiest_Cu_site_before_it_was_emptied": {"height_A": 0.71, "neighbours_A": {"Cu": [2.38, 2.42, 2.47], "Al": [2.54, 2.55, 2.56, 2.57, 2.64, 2.67, 2.78]}, "next_atom_beyond_those_A": 3.09, "Voronoi_volume_A3": 12.7}, "nearest_atom_to_that_site_now_A": 0.31, "Ru_to_that_A": 4.84, "host_atoms_well_off_their_sites": 3, "over_the_lowest_form_eV": {"r²SCAN": 0.83}}, {"form": "F", "Ru": {"height_A": 0.67, "neighbours_A": {"Al": [2.45, 2.52, 2.54, 2.57, 2.58, 2.78, 2.79, 3.04], "Cu": [2.55, 2.59, 2.7]}, "next_atom_beyond_those_A": 3.99, "Voronoi_volume_A3": 13.8, "from_the_nearest_Cu_site_A": 0.23, "moment_muB": 0.0}, "antisites": ["Al on Cu, 4.2 Å from the empty site", "Cu on Al, 2.6 Å from the empty site"], "element_of_the_empty_site": "Cu", "emptiest_Cu_site_before_it_was_emptied": {"height_A": 0.71, "neighbours_A": {"Cu": [2.38, 2.42, 2.47], "Al": [2.54, 2.55, 2.56, 2.57, 2.64, 2.67, 2.78]}, "next_atom_beyond_those_A": 3.09, "Voronoi_volume_A3": 12.7}, "nearest_atom_to_that_site_now_A": 0.08, "Ru_to_that_A": 4.73, "host_atoms_well_off_their_sites": 2, "over_the_lowest_form_eV": {"r²SCAN": 1.26}}], "main_hops": [{"hop": 1, "between_forms": ["D", "C"], "atoms_that_move_A": [["Ru", 3.09]], "Ru_at_the_top": {"height_A": 2.12, "neighbours_A": {"Al": [2.42, 2.45, 2.47, 2.54, 2.64, 2.69, 2.71], "Cu": [2.77]}, "next_atom_beyond_those_A": 3.11, "Voronoi_volume_A3": 15.1, "Bader_charge_e": -3.3, "moment_muB": 0.0}, "top_over_its_two_ends_eV": {"r²SCAN": [1.3, 1.39]}, "top_over_the_lowest_form_eV": {"r²SCAN": 1.56}}, {"hop": 2, "between_forms": ["one that isn't listed", "one that isn't listed"], "atoms_that_move_A": [["Al", 2.54]], "Al_at_the_top": {"height_A": 1.22, "neighbours_A": {"Cu": [2.48, 2.63, 2.83, 3.04], "Al": [2.55, 2.59, 2.68, 2.75]}, "next_atom_beyond_those_A": 3.19, "Voronoi_volume_A3": 17.1, "moment_muB": 0.0}, "top_over_the_lowest_form_eV": {"r²SCAN": 1.58}}, {"hop": 3, "between_forms": ["F", "one that isn't listed"], "atoms_that_move_A": [["Cu", 2.24]], "Cu_at_the_top": {"height_A": 1.77, "neighbours_A": {"Al": [2.42, 2.45, 2.57, 2.6, 2.82], "Ru": [2.58], "Cu": [2.8]}, "next_atom_beyond_those_A": 3.2, "Voronoi_volume_A3": 16.6, "moment_muB": -0.0}, "top_over_the_lowest_form_eV": {"r²SCAN": 1.63}}, {"hop": 4, "between_forms": ["E", "F"], "atoms_that_move_A": [["Al", 1.7], ["Cu", 1.09]], "Al_at_the_top": {"height_A": 1.18, "neighbours_A": {"Cu": [2.42, 2.42, 2.58], "Al": [2.55, 2.73, 2.78, 2.83, 2.85, 2.86, 2.86]}, "next_atom_beyond_those_A": 3.25, "Voronoi_volume_A3": 14.8, "moment_muB": -0.0}, "top_over_its_two_ends_eV": {"r²SCAN": [0.8, 0.37]}, "top_over_the_lowest_form_eV": {"r²SCAN": 1.63}}], "lowest_route_along_[01-1]": {"hops_in_a_repeat": 19, "repeat_A": {"[01-1]": 0.84, "normal to [01-1]": 4.8}, "highest_hop": 4, "migration_barrier_eV": {"r²SCAN": 1.63, "PBEsol": 1.6, "RPBE": 1.39}}, "lowest_route_along_the_normal_to_[01-1]": {"hops_in_a_repeat": 19, "repeat_A": {"[01-1]": 0.84, "normal to [01-1]": 4.8}, "highest_hop": 4, "migration_barrier_eV": {"r²SCAN": 1.63, "PBEsol": 1.6, "RPBE": 1.39}}}], "result": {"in the perfect crystal": {"migration_barrier_eV": {"r²SCAN": 1.79, "PBEsol": 1.8, "RPBE": 1.54}}, "along [01-1]": {"migration_barrier_eV": {"r²SCAN": 1.63, "PBEsol": 1.6, "RPBE": 1.39}}, "along the normal to [01-1]": {"migration_barrier_eV": {"r²SCAN": 1.63, "PBEsol": 1.6, "RPBE": 1.39}}, "segregation_energy_eV_negative_if_bound": {"r²SCAN": -0.73, "PBEsol": -0.63, "RPBE": -0.59}, "easiest_top_over_the_lowest_state_in_the_perfect_crystal_eV": {"r²SCAN": 0.9, "PBEsol": 0.97, "RPBE": 0.8}, "easiest_direction_less_the_perfect_crystal_eV": {"r²SCAN": -0.15, "PBEsol": -0.2, "RPBE": -0.15}, "agreement": "The methods agree on the sign. In r²SCAN, PBEsol and RPBE the migration barrier is lower along the boundary. They span 0.05 eV, or 25% of the largest.", "with_the_segregation_energy_counted": {"about": "That difference plus the segregation energy is the change in the activation energy of the flux that this defect carries, while it's dilute and in equilibrium with the perfect crystal. A strongly bound one soon fills its sites, and then gains less. Another defect may carry more.", "easiest_direction_less_the_perfect_crystal_eV": {"r²SCAN": -0.88, "PBEsol": -0.83, "RPBE": -0.75}, "agreement": "The methods agree on the sign. In r²SCAN, PBEsol and RPBE that flux has a lower activation energy along the boundary. They span 0.13 eV, or 15% of the largest."}, "log10_rates": {"about": "The common logarithm of (kT/h) exp(−E/kT), per second, with that migration barrier as E. The prefactor is assumed, and entropies and correlation are left out, so it may be off by a few powers of ten. It's for a defect that is already there.", "at_100_C": {"easiest direction": {"r²SCAN": -9.1, "PBEsol": -8.7, "RPBE": -5.9, "spread": 3.2}, "perfect crystal": {"r²SCAN": -11.3, "PBEsol": -11.4, "RPBE": -7.9, "spread": 3.5}}, "at_400_C": {"easiest direction": {"r²SCAN": 0.9, "PBEsol": 1.2, "RPBE": 2.7, "spread": 1.8}, "perfect crystal": {"r²SCAN": -0.3, "PBEsol": -0.3, "RPBE": 1.6, "spread": 1.9}}}}, "structures": {"of": "Ru in place of Cu, with one Cu vacancy, at the boundary, relaxed in r²SCAN", "cell_A": [[6.8402, -4.8015, 0.0], [1.689, 9.603, 0.0], [0.0, 0.0, 28.1067]], "boundary_at_z_A": 14.05, "symbols": "Al Al Al Al Al Al Al Al Al Al Al Al Al Al Al Al Cu Cu Cu Cu Cu Cu Cu Cu Al Al Al Al Al Al Al Al Al Al Al Al Al Al Al Al Al Al Al Al Al Al Al Al Al Al Al Al Al Al Al Al Al Al Al Al Al Al Al Al Al Al Al Al Al Al Al Al Al Al Al Al Al Al Al Al Al Al Al Al Al Al Al Al Al Al Al Al Al Al Al Al Al Al Al Al Al Al Al Al Cu Cu Cu Cu Cu Cu Cu Cu Cu Cu Cu Cu Cu Cu Cu Cu Cu Cu Cu Cu Cu Cu Cu Cu Cu Cu Cu Cu Cu Cu Cu Cu Cu Cu Cu Cu Cu Cu Ru", "lowest_form_A": [[5.3, 4.05, 1.02], [6.82, 1.18, 1.32], [2.38, 4.43, 1.5], [3.8, 1.88, 1.7], [5.43, 0.67, 26.75], [0.71, 0.08, 27.03], [3.82, 3.08, 27.09], [7.02, 2.82, 27.39], [6.14, 8.85, 1.02], [7.67, 5.98, 1.32], [3.22, 9.23, 1.5], [4.64, 6.68, 1.7], [6.27, 5.47, 26.75], [1.55, 4.88, 27.03], [4.67, 7.88, 27.09], [7.87, 7.62, 27.39], [1.46, 2.08, 0.71], [7.63, 3.55, 1.82], [1.59, 2.34, 26.37], [3.09, 0.71, 27.65], [2.31, 6.88, 0.71], [8.48, 8.35, 1.82], [2.43, 7.14, 26.37], [3.93, 5.51, 27.65], [1.46, 2.06, 3.27], [3.84, 4.23, 3.68], [6.16, 2.61, 3.72], [8.48, 4.71, 4.01], [5.3, 0.23, 5.63], [7.64, 2.37, 5.95], [2.31, 0.75, 6.07], [4.65, 2.9, 6.37], [2.29, 3.16, 7.99], [3.8, 0.51, 8.3], [6.97, 3.7, 8.37], [0.82, 1.02, 8.71], [6.11, 1.33, 10.31], [0.81, 3.38, 10.63], [3.17, 1.82, 10.79], [5.49, 4.04, 11.02], [3.13, 4.2, 12.71], [8.11, 4.75, 13.22], [4.72, 1.85, 13.08], [1.46, 2.08, 13.26], [3.22, 0.81, 15.1], [1.62, 3.6, 15.36], [6.08, 0.4, 15.48], [4.76, 3.0, 15.74], [7.05, 2.73, 17.33], [4.68, 0.55, 17.72], [2.28, 2.15, 17.63], [0.05, 0.09, 17.97], [3.21, 4.58, 19.65], [0.9, 2.43, 19.94], [6.22, 4.04, 20.1], [3.87, 1.89, 20.41], [6.24, 1.66, 22.01], [4.74, 4.3, 22.35], [1.56, 1.11, 22.38], [7.73, 3.79, 22.74], [2.4, 3.5, 24.31], [7.74, 1.41, 24.6], [5.36, 3.01, 24.81], [3.06, 0.8, 25.09], [2.3, 6.85, 3.27], [4.69, 9.03, 3.68], [7.0, 7.41, 3.71], [9.32, 9.51, 4.02], [6.15, 5.02, 5.62], [8.49, 7.17, 5.94], [3.16, 5.55, 6.08], [5.5, 7.7, 6.35], [3.14, 7.95, 7.97], [4.64, 5.32, 8.32], [7.84, 8.47, 8.39], [1.65, 5.83, 8.72], [7.06, 6.18, 10.3], [1.66, 8.27, 10.58], [4.06, 6.62, 10.79], [6.35, 8.76, 11.05], [3.97, 8.87, 12.62], [8.58, 9.56, 12.9], [5.88, 6.61, 12.93], [2.33, 6.79, 13.32], [4.09, 5.62, 15.03], [2.62, 8.32, 15.42], [6.94, 5.21, 15.57], [5.58, 7.79, 15.71], [7.94, 7.5, 17.2], [5.49, 5.35, 17.76], [3.22, 6.94, 17.8], [0.87, 4.86, 18.05], [4.08, 9.36, 19.67], [1.71, 7.23, 19.99], [7.07, 8.84, 20.11], [4.74, 6.68, 20.41], [7.09, 6.45, 22.0], [5.58, 9.1, 22.35], [2.4, 5.91, 22.4], [8.57, 8.59, 22.75], [3.25, 8.3, 24.31], [8.59, 6.21, 24.6], [6.21, 7.81, 24.81], [3.91, 5.6, 25.08], [5.32, 0.3, 3.06], [3.81, 1.76, 4.25], [2.3, 3.22, 5.42], [8.49, 4.7, 6.57], [6.15, 1.36, 7.78], [4.63, 2.85, 8.91], [3.15, 4.3, 10.13], [0.79, 0.95, 11.27], [6.97, 2.54, 12.33], [5.55, 4.22, 13.57], [7.06, 2.7, 14.76], [3.2, 4.5, 17.08], [4.66, 3.01, 18.28], [6.22, 1.58, 19.44], [0.05, 0.1, 20.59], [2.38, 3.44, 21.77], [3.89, 1.97, 22.96], [5.39, 0.53, 24.16], [7.74, 3.89, 25.31], [6.17, 5.09, 3.06], [4.65, 6.56, 4.24], [3.14, 8.02, 5.41], [9.33, 9.5, 6.58], [6.99, 6.16, 7.74], [5.5, 7.64, 8.9], [4.01, 9.09, 10.08], [1.62, 5.75, 11.25], [6.21, 9.02, 13.55], [7.81, 7.6, 14.53], [1.71, 6.02, 15.87], [4.08, 9.26, 17.15], [5.6, 7.82, 18.27], [7.09, 6.38, 19.44], [0.87, 4.9, 20.61], [3.23, 8.23, 21.77], [4.74, 6.77, 22.95], [6.24, 5.33, 24.16], [8.59, 8.69, 25.31], [0.83, 1.18, 15.65]], "top_of_the_easiest_route_A": [[5.3, 4.05, 1.02], [6.82, 1.18, 1.32], [2.38, 4.43, 1.5], [3.8, 1.88, 1.7], [5.43, 0.67, 26.75], [0.71, 0.08, 27.03], [3.82, 3.08, 27.09], [7.02, 2.82, 27.39], [6.14, 8.85, 1.02], [7.67, 5.98, 1.32], [3.22, 9.23, 1.5], [4.64, 6.68, 1.7], [6.27, 5.47, 26.75], [1.55, 4.88, 27.03], [4.67, 7.88, 27.09], [7.87, 7.62, 27.39], [1.46, 2.08, 0.71], [7.63, 3.55, 1.82], [1.59, 2.34, 26.37], [3.09, 0.71, 27.65], [2.31, 6.88, 0.71], [8.48, 8.35, 1.82], [2.43, 7.14, 26.37], [3.93, 5.51, 27.65], [1.45, 2.05, 3.26], [3.84, 4.22, 3.67], [6.15, 2.61, 3.7], [8.47, 4.71, 4.0], [5.29, 0.22, 5.6], [7.63, 2.37, 5.92], [2.29, 0.75, 6.06], [4.64, 2.9, 6.34], [2.28, 3.14, 7.94], [3.78, 0.51, 8.28], [6.97, 3.68, 8.36], [0.79, 1.01, 8.68], [6.13, 1.33, 10.28], [0.82, 3.42, 10.5], [3.12, 1.82, 10.7], [5.48, 3.97, 11.03], [3.17, 4.15, 12.6], [7.91, 5.08, 13.35], [4.66, 1.73, 12.95], [1.56, 2.07, 13.24], [3.15, 0.77, 15.06], [1.73, 3.53, 15.45], [6.19, 0.25, 15.6], [4.73, 2.85, 15.79], [7.16, 2.69, 17.49], [4.74, 0.55, 17.77], [2.48, 2.12, 17.77], [0.15, 0.0, 18.22], [3.29, 4.57, 19.67], [0.94, 2.41, 19.98], [6.27, 4.07, 20.12], [3.92, 1.88, 20.42], [6.28, 1.65, 22.04], [4.78, 4.3, 22.36], [1.6, 1.11, 22.44], [7.75, 3.79, 22.77], [2.43, 3.5, 24.33], [7.74, 1.4, 24.61], [5.38, 3.0, 24.82], [3.08, 0.8, 25.09], [2.29, 6.85, 3.26], [4.69, 9.03, 3.68], [6.99, 7.41, 3.7], [9.32, 9.51, 4.0], [6.13, 5.02, 5.61], [8.47, 7.17, 5.93], [3.14, 5.55, 6.05], [5.48, 7.7, 6.34], [3.11, 7.94, 7.94], [4.63, 5.3, 8.27], [7.8, 8.49, 8.33], [1.63, 5.82, 8.68], [6.94, 6.09, 10.24], [1.62, 8.24, 10.62], [4.03, 6.6, 10.75], [6.27, 8.85, 10.98], [3.95, 9.01, 12.64], [8.7, 9.5, 12.98], [5.58, 6.55, 13.05], [2.44, 6.72, 13.24], [4.13, 5.51, 15.08], [1.4, -1.44, 15.23], [7.24, 3.0, 14.87], [5.77, 7.65, 15.75], [8.05, 7.4, 17.24], [5.73, 5.33, 17.61], [3.3, 6.94, 17.8], [0.92, 4.81, 18.09], [4.16, 9.35, 19.7], [1.77, 7.24, 20.02], [7.12, 8.82, 20.13], [4.78, 6.68, 20.41], [7.12, 6.46, 22.03], [5.62, 9.09, 22.36], [2.44, 5.9, 22.42], [8.61, 8.59, 22.77], [3.28, 8.3, 24.34], [8.59, 6.22, 24.61], [6.23, 7.81, 24.82], [3.92, 5.6, 25.1], [5.32, 0.29, 3.05], [3.8, 1.76, 4.24], [2.28, 3.22, 5.4], [8.47, 4.69, 6.55], [6.13, 1.36, 7.72], [4.63, 2.83, 8.88], [3.15, 4.3, 10.06], [0.75, 0.91, 11.24], [6.99, 2.48, 12.42], [8.59, 5.29, 15.82], [5.46, 4.06, 13.58], [3.27, 4.47, 17.13], [4.81, 3.05, 18.32], [6.26, 1.56, 19.53], [0.09, 0.11, 20.68], [2.43, 3.44, 21.8], [3.93, 1.97, 22.97], [5.41, 0.53, 24.17], [7.76, 3.89, 25.31], [6.16, 5.1, 3.05], [4.64, 6.56, 4.23], [3.13, 8.02, 5.39], [9.32, 9.5, 6.55], [6.98, 6.16, 7.73], [5.45, 7.64, 8.87], [3.95, 9.07, 10.08], [1.61, 5.73, 11.22], [7.76, 7.33, 12.17], [6.27, 8.94, 13.54], [1.77, 6.05, 15.91], [4.09, 9.3, 17.11], [5.63, 7.8, 18.29], [7.14, 6.38, 19.47], [0.94, 4.89, 20.62], [3.27, 8.23, 21.81], [4.77, 6.76, 22.97], [6.25, 5.33, 24.18], [8.6, 8.69, 25.32], [8.08, 7.55, 14.69]]}, "notes_on_the_results": {"doubts": ["For Ru in place of Cu, with one Cu vacancy, at the boundary: its route along [01-1] passes a form with an atom on another element's site, and such routes weren't sought systematically.", "For Ru in place of Cu, with one Cu vacancy, at the boundary: its route along the normal to [01-1] passes a form with an atom on another element's site, and such routes weren't sought systematically.", "For Ru in place of Cu, with one Cu vacancy, in the perfect crystal: its route in any direction passes a form with an atom on another element's site, and such routes weren't sought systematically."]}, "run_times": ["search for forms and paths on the learned potential PET-MAD, 3 runs (95 to 143 atoms): 22 to 7,066 s each on 16 vCPUs (AMD EPYC, AMD EPYC 9755, Intel Xeon).", "force constants on the learned potential PET-MAD, from which DFT's optimiser starts, 22 runs (95 to 143 atoms): 22 to 339 s each on 8 vCPUs (AMD EPYC, AMD EPYC 9755, Intel Xeon).", "r²SCAN relaxations of forms, paths and saddles in the DFT code, 26 runs (95 to 143 atoms): 10 to 178 s each on one H100.", "search for forms and paths on the learned potential PET-MAD, 18 runs (95 to 143 atoms): 2 to 1,472 s each on 8 vCPUs (AMD EPYC, AMD EPYC 9755, Intel Xeon).", "r²SCAN single point, with a search for lower electronic states, in the DFT code, 17 runs (95 to 143 atoms): 18 to 34 s each on one H100.", "PBEsol stresses of the perfect crystal, for its lattice, in the DFT code (6 atoms): 51 s on 16 vCPUs (AMD EPYC).", "PBEsol single point, with a search for lower electronic states, in the DFT code, 6 runs (95 to 143 atoms): 14 to 32 s each on one H100.", "RPBE stresses of the perfect crystal, for its lattice, in the DFT code (6 atoms): 49 s on 16 vCPUs (AMD EPYC).", "RPBE single point, with a search for lower electronic states, in the DFT code, 6 runs (95 to 143 atoms): 14 to 24 s each on one H100.", "r²SCAN single point, with a search for lower electronic states, in the DFT code (144 atoms): 30 s on one H200.", "PBEsol single point, with a search for lower electronic states, in the DFT code (144 atoms): 15 s on one H200.", "RPBE single point, with a search for lower electronic states, in the DFT code (144 atoms): 20 s on one H200.", "r²SCAN relaxations of forms, paths and saddles in the DFT code, 12 runs (95 atoms): 246 to 1,938 s each on 8 vCPUs (AMD EPYC 9755, Intel Xeon, Intel Xeon 6975P-C).", "r²SCAN single point, with a search for lower electronic states, in the DFT code (96 atoms): 247 s on 8 vCPUs (AMD EPYC).", "PBEsol single point, with a search for lower electronic states, in the DFT code (96 atoms): 120 s on 8 vCPUs (AMD EPYC).", "RPBE single point, with a search for lower electronic states, in the DFT code (96 atoms): 129 s on 8 vCPUs (AMD EPYC)."]}